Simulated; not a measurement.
{"reaction": "CrO2Cl2 + Al(C2H5)3 → CrO2(C2H5)Cl + Al(C2H5)2Cl", "what": "Exchange of ligands in the gas: Cl on Cr changes places with C2H5 on the Al of Al(C2H5)3.", "about": "One reaction of two uncharged molecules in the gas. The first is a precursor for atomic layer or chemical vapour deposition, a fragment of one or the product of its earlier exchanges, and the other a co-reactant, etchant, by-product or radical that it may meet. Such reactions run where doses overlap, and are only analogues of those on a surface. The reaction was listed by rule, so the same pair may react faster in another way, and its molecules may never have been made. Each is taken as a monomer, though some, such as BH3 and many of Al's, dimerise. Formulas show which atoms are joined, and no multiple bonds.", "method": {"program": "PySCF 2.15.1, in Gaussian basis sets with density fitting. Elements beyond Kr have scalar-relativistic core potentials, and lighter ones no relativity.", "search": "The learned potential OrbMol-v2 searched each molecule's shapes, conformers and spins. It sought the path from random guesses with the bonds half made, and by drawing the free molecules together, and followed each saddle down on both sides. Isomers of one complex are taken to interconvert freely.", "structures": "The lowest few forms of each molecule and the lowest path's saddles were relaxed in ωB97X-D3(BJ), in def2-TZVP with def2-SVP on C and H. So were that path's intermediates, and the reactants' complex and the deepest one where the potential binds them by over 34 kJ/mol, in one whole spin. That functional also gave the harmonic vibrations (by finite differences), the dipoles, the Mayer bond orders and the Hirshfeld charges, whose free atoms are spherical, spin-restricted Hartree–Fock ones.", "energies": "Single points on those structures in def2-TZVPD, with no counterpoise correction. ωB97M-V is the main method, and each molecule has the spin that is lowest in it. Open shells are unrestricted, and so is a singlet saddle, pair's complex or molecule with a partly filled d shell, where ωB97X-D3(BJ) finds that lower. Those states were tested for stability only in that functional, from which the others start. The d⁰ molecules of Cr, Ru and Os were tested too, unless a doubt says otherwise, but are taken as open shells only where all four functionals prefer that by 8 kJ/mol or more, since exact exchange favours it. Other singlet molecules are restricted and untested. r²SCAN has no exact exchange, and usually puts barriers too low. Spin–orbit coupling is left out, but for the levels of free O, OH and halogen atoms, which are from separate first-order PBE0 runs in our DFT code.", "CCSD(T)": "On restricted Hartree–Fock orbitals with a frozen core, in def2-TZVPP, plus MP2's change on going to def2-QZVPP. It isn't extrapolated to a complete basis. Transition metals' outer s and p shells, and the d shells of Ga to Br and In to I, are correlated in these valence bases with no counterpoise correction, which overbinds their saddles and complexes (by up to 26 kJ/mol, or 39%, in a few tests in MP2).", "thermal_terms": "Ideal gases at 1 bar, of rigid rotors with unscaled harmonic vibrations, each in one conformer. The entropy of modes under about 100 cm⁻¹ is damped by Grimme's formula. All the methods share these terms."}, "known_errors": ["Against measurements on small molecules, ωB97M-V missed three of our five marks. Its reaction enthalpies are off by 7 kJ/mol on average (8%) in 27 cases with no transition metal, which passed, and by 20 (24%) in 14 with one, which missed. Its 16 rates of abstraction are off threefold on average, which passed. Its 12 other rates are off twentyfold, and their changes between like cases by 106%, which missed. The worst are its only two of transition metals: Ti(NMe2)4 with NH3 is ten million times too slow, for no known reason, and Fe(CO)4 with H2, which changes spin, 20,000 times too fast. Its 20 activation energies are off by 7 kJ/mol (42%), which missed. In that order CCSD(T), which lacks that Ti case, is off by 6%, 16%, elevenfold, eightfold and 21%. Four more cases have no calculated rate. Nearly all the rates are of silanes and germanes, and none is of Mo, W, Ru, Rh or Ir, nor of an exchange between centres, a silylation, an addition to an oxo or a transfer of O.", "In 47 random cases with a rate, most of them small, a separate search from other random starts gave one over ten times higher in 1 (2%), by 300,000 times, and over ten times lower in 2.", "DFT refines only the potential's lowest saddle for a stage, unless that fails. "], "molecules": {"CrO2Cl2": {"spin": "singlet", "reacting_bonds": ["Cr–Cl 2.11 Å, order 1.05"], "charges_e": ["Cr +0.70"], "dipole_D": 0.34, "symmetry_number": 2}, "Al(C2H5)3": {"spin": "singlet", "reacting_bonds": ["Al–C 1.96 Å, order 1.03"], "charges_e": ["Al +0.57"], "dipole_D": 0.0, "symmetry_number": 3}, "CrO2(C2H5)Cl": {"spin": "singlet", "reacting_bonds": ["Cr–C 1.97 Å, order 1.01"], "charges_e": ["Cr +0.69"], "dipole_D": 2.96, "symmetry_number": 1}, "Al(C2H5)2Cl": {"spin": "singlet", "reacting_bonds": ["Al–Cl 2.11 Å, order 1.14"], "charges_e": ["Al +0.56"], "dipole_D": 2.16, "symmetry_number": 2}}, "reaction_enthalpy_at_298_K_kJ_mol": {"ωB97M-V": -121.8, "PW6B95-D3(BJ)": -114.5, "PBE0-D3(BJ)": -111.5, "r²SCAN-D4": -102.3, "CCSD(T)": -125.7, "range": "23.4 kJ/mol, 20% of their mean size", "signs": "agree"}, "of_which_zero_point_kJ_mol": 2.5, "reaction_entropy_at_298_K_J_mol_K": 11.1, "ωB97M-V_reaction_free_energy_at_1_bar_kJ_mol": {"100 °C": -126.2, "200 °C": -127.7, "300 °C": -129.2, "400 °C": -130.7}, "doubts": ["Some of these results are doubtful; see the notes after them."], "notes_on_the_results": {"doubts": ["In ωB97X-D3(BJ) CrO2(C2H5)Cl has a singlet form at least 45 kJ/mol lower, in which a new C–O bond has formed, so it may not last.", "DFT didn't confirm the potential's lowest saddle for a stage of the singlet path, so the one given is from its next, which was up to 39 kJ/mol higher.", "Its highest saddle lies below the free reactants in electronic energy, where transition-state theory overstates the rate. No barrier was sought on the way into the complex before it."]}, "run_times": ["search over shapes, conformers and spins, with the learned potential OrbMol-v2, 4 runs (5 to 22 atoms): 19 to 98 s each on 4 vCPUs (AMD EPYC).", "ωB97X-D3(BJ) relaxations and vibrations, and single points in four functionals, in PySCF, 6 runs (5 to 22 atoms): 191 to 1,545 s each on 8 vCPUs (AMD EPYC, Intel Xeon).", "search for a reaction's path, with the learned potential OrbMol-v2, 2 runs (27 atoms): 1,246 to 1,917 s each on 16 vCPUs (AMD EPYC).", "ωB97X-D3(BJ) saddle search and vibrations, and single points in four functionals, in PySCF (27 atoms): 54,029 s on 16 vCPUs (AMD EPYC).", "ωB97X-D3(BJ) relaxation of a complex, its vibrations, and single points in four functionals, in PySCF (27 atoms): 3,099 s on 16 vCPUs (AMD EPYC).", "CCSD(T) in a triple-zeta basis, and MP2 in that and a quadruple-zeta one, in PySCF (5 atoms): 278 s on 8 vCPUs (AMD EPYC).", "CCSD(T) in a triple-zeta basis, and MP2 in that and a quadruple-zeta one, in PySCF (22 atoms): 1,993 s on 32 vCPUs (AMD EPYC).", "CCSD(T) in a triple-zeta basis, and MP2 in that and a quadruple-zeta one, in PySCF, 2 runs (11 to 16 atoms): 795 to 1,343 s each on 16 vCPUs (AMD EPYC)."]}